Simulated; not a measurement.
{"what": "One Ne atom of 25 eV hits bare monoclinic HfO₂(-111), along the normal, as an ion from a plasma would", "aimed_at": "a point 0.1 Å from the highest Hf atom", "series": "Other records change one of the energy, the projectile, the angle, the aim and the surface.", "method": "Born–Oppenheimer dynamics on r²SCAN forces from plane-wave PAW DFT in VASP, at a cutoff of 400 eV, with the PAW files O_GW_new, Hf_sv_GW and Ne_GW, the Γ point, Gaussian smearing of 0.08 eV and no dipole correction. Our script moved the atoms by velocity Verlet, with a varying time step. The slab was relaxed in r²SCAN, to forces of 0.03 eV/Å, and starts at rest, with no thermal or zero-point motion. The Ne arrives as a neutral atom with 25 eV far from the surface, and stands for an ion that has been neutralised on its way in. The atoms at the slab's back are on weak springs, with friction and a mass of at least 16 daltons, so that they take up the shock as a deep solid would. Atoms over 4.6 Å to the side of the first contact have a weaker friction, which takes up what would have spread sideways, unless the projectile has touched them or they're off their sites. Spin-polarised states are tried as atoms come loose. They're also tried every 70 steps while a bond is broken. If a trial's state is lower, and the atom or group that gains the moment is loose, that gets the difference back as motion, having been pulled back by too high a state. Otherwise the difference is lost. Whatever comes clear of the slab is taken out of the cell, and its energy is corrected for the rest of its way by calculating it and the slab apart. The run ends 60 fs after the last atom had 1 eV or was on its way out, or at a limit of time or steps. It goes on for up to 510 fs after the hardest collision while a halogen, or a projectile heavier than He, is driven in and most of the energy is potential, since it may then rebound. If a bond has changed, an atom other than H is over 2 Å from its place, or the slab has gained or lost an atom, it's then relaxed with its back held, which is a sudden quench.", "surface": "The slab was cut from the bulk crystal, with 3 trilayers, of which the lowest is held. Its back is bare and relaxed. For this impact it was thickened by 3.2 Å of its crystal. The cell is Hf₄₈O₉₆, over 131 Å², and 12.0 Å thick. Here only 27 atoms count as its back, and the rest are free.", "known_errors": "This is one trajectory, and no yield or mean. The first collision changes smoothly with the aim and the energy, but what leaves and what damage stays can change wholly with a shift of a few tenths of an Å, as a real surface's vibrations would bring. The surface is undamaged, where one under a plasma is soon disordered. The electrons stay in their ground state, so an ion's neutralisation energy and any heating of the electrons are left out. Along the part of its path that lies no more than 1 Å outside the slab, Lindhard and Scharff's formula puts the projectile's loss to them at 0.6 eV (2% of its energy), which is only a rough guide for so slow an atom, and ignores the slab's gap, which should lessen it. The usual cells' sizes and frictions were tested with the learned potential NEP89 and a ZBL repulsion, on 780 impacts of Ar at 25 to 75 eV on 13 surfaces, against cells of about 800 to 1,500 atoms, which for the amorphous ones were wider but no deeper. The projectile's fate was the same in 97%, and the energy that it kept differed by a mean 0.4% of the impact's. Where either cell lost an atom off its top, both lost as many in about 70%. The counts of broken bonds differed by 28% of their mean. This sort of impact hasn't been checked against measurements.", "depths": "Depths count down from the host's top, which is the highest atom of its own elements in the slab at rest, outside any loose molecule, and are negative above that. Bonds are judged by distance.", "first_atoms_near_the_line_of_flight_in_r²SCAN": [{"atom": "O", "depth_Å": 0.0, "off_the_line_by_Å": 1.69, "bonded_to": "2 Hf", "its_shortest_bond_Å": 1.97, "Bader_charge_e": -1.19}, {"atom": "Hf", "depth_Å": 0.9, "off_the_line_by_Å": 0.1, "bonded_to": "6 O", "its_shortest_bond_Å": 1.97, "Bader_charge_e": 2.62}, {"atom": "O", "depth_Å": 2.5, "off_the_line_by_Å": 1.15, "bonded_to": "3 Hf", "its_shortest_bond_Å": 2.0, "Bader_charge_e": -1.28}, {"atom": "O", "depth_Å": 2.18, "off_the_line_by_Å": 1.94, "bonded_to": "4 Hf", "its_shortest_bond_Å": 2.11, "Bader_charge_e": -1.36}], "outcome_in_r²SCAN": "The Ne is reflected, and keeps 16.27 eV (65.1% of its energy). Nothing else leaves within 137 fs. No bond is left broken or new.", "the_trajectory_in_r²SCAN": {"fs": 137, "steps": 77, "the_projectile's_greatest_depth_Å": -0.38, "its_closest_approaches_Å": {"Hf": 1.31, "O": 1.85}, "what_came_clear": [{"what": "Ne", "through": "the top", "clear_after_fs": 42, "kinetic_energy_far_away_eV": 16.27, "degrees_from_the_normal": 12, "turned_by_degrees": 168, "cost_of_the_rest_of_its_way_when_taken_out_eV": 0.01}], "greatest_kinetic_energy_of_one_of_the_slab's_atoms_eV": {"O": {"in_the_trajectory": 0.81, "from_a_head-on_collision_of_two_free_atoms": 24.67}, "Hf": {"in_the_trajectory": 7.65, "from_a_head-on_collision_of_two_free_atoms": 9.13}}, "where_the_energy_is_at_the_end_eV": {"the_motion_of_all_that_left": 16.27, "the_motion_of_all_that_stayed": 2.89, "potential_energy": 5.97, "taken_up_by_friction": 0.2, "lost_by_the_total's_error": -0.33}, "some_steps": {"columns": ["fs", "the projectile's depth, Å", "its kinetic energy, eV", "its nearest atom, Å", "the slab's kinetic energy, eV", "the potential energy, eV"], "rows": [[0.8, -3.02, 25.01, "O 3.46", 0.0, -0.01], [5.0, -2.37, 25.0, "O 2.91", 0.0, -0.01], [9.2, -1.72, 24.87, "O 2.41", 0.0, 0.12], [13.5, -1.07, 23.46, "Hf 1.97", 0.02, 1.47], [19.2, -0.4, 1.97, "Hf 1.32", 1.6, 21.63], [20.0, -0.38, 0.24, "Hf 1.31", 2.7, 22.28], [27.3, -1.02, 15.77, "Hf 2.15", 7.92, 1.48], [32.5, -1.66, 16.24, "O 2.82", 7.28, 1.69], [37.7, -2.29, 16.27, "O 3.27", 6.68, 2.27], [80.3, null, null, null, 3.45, 5.52], [122.3, null, null, null, 2.82, 6.09]]}}, "the_hardest_collision": {"about": "The step with the greatest force on the projectile, before anything had left. Its potential energy counts from the slab at rest and the projectile far away, and is a single point in each method on r²SCAN's structures.", "fs": 20.0, "depth_Å": -0.38, "nearest_atom": "Hf", "distance_Å": 1.31, "r²SCAN_force_eV_per_Å": 97.0, "the_projectile's_kinetic_energy_eV": 0.24, "potential_energy_eV": {"r²SCAN": 22.28, "r²SCAN+rVV10": 22.18, "PBEsol": 21.84, "RPBE": 23.13}, "the_methods'_spread": "1.29 eV, which is 5% of the impact's energy"}, "starting_structure": {"about": "36 atoms at and beneath the first contact, relaxed in r²SCAN. All places are in Cartesian Å, with x and y from the aim, and z from the host's top. The line of flight crosses x = y = 0 at z = -0.90.", "cell": [[11.87, 0.0, 0.0], [-4.945, 11.033, 0.0], [0.0, 0.0, 26.0]], "r²SCAN_gap_on_these_k-points_eV": 4.42, "atoms": ["O 1.43 -0.90 0.00", "O -4.18 2.77 0.00", "O -1.24 1.86 -0.44", "O 4.37 -1.82 -0.44", "O -1.31 -1.90 -0.56", "O 4.96 1.78 -0.56", "Hf -0.09 -0.03 -0.90", "O 1.19 1.65 -0.96", "O 1.32 -3.39 -1.17", "O -4.29 0.29 -1.17", "O 1.98 3.97 -1.17", "Hf -0.04 3.39 -1.18", "Hf -0.70 -3.96 -1.18", "Hf 2.52 -1.72 -1.43", "Hf -3.09 1.96 -1.43", "Hf -3.16 -1.50 -1.48", "Hf 3.10 2.18 -1.48", "O 3.52 0.17 -1.97", "O -2.08 3.85 -1.97", "O -2.74 -3.51 -1.97", "O -1.94 0.07 -2.18", "O 3.67 -3.60 -2.18", "O 0.83 -0.79 -2.50", "O 0.01 3.03 -3.14", "O -0.65 -4.32 -3.14", "O 2.71 2.11 -3.54", "O -3.55 -1.57 -3.54", "O 2.85 -1.68 -3.76", "O -2.75 2.00 -3.76", "Hf 3.87 0.24 -4.08", "O -1.13 -1.82 -4.22", "Hf -2.24 0.02 -4.30", "Hf 0.82 -1.23 -4.49", "O -0.31 0.59 -4.62", "Hf 0.96 2.17 -4.77", "O 2.11 0.34 -5.28"]}, "run_times": ["r²SCAN relaxation in VASP (144 atoms): 2,528 s on 32 vCPUs (Intel Xeon).", "single points of a free atom or molecule in VASP, in several spin states (r²SCAN) (1 atoms): 35 s on 16 vCPUs (AMD EPYC).", "a leg of a r²SCAN trajectory in VASP (145 atoms): 5,074 s on 32 vCPUs (AMD EPYC).", "single points in VASP (r²SCAN, r²SCAN+rVV10, PBEsol, RPBE), 2 runs (144 to 145 atoms): 427 to 798 s each on 32 vCPUs (AMD EPYC, Intel Xeon).", "single points of a free atom or molecule in VASP, in several spin states (r²SCAN, r²SCAN+rVV10, PBEsol, RPBE) (1 atoms): 72 s on 16 vCPUs (AMD EPYC).", "r²SCAN relaxation in VASP, after an impact (144 atoms): 2,398 s on 32 vCPUs (AMD EPYC).", "r²SCAN single point in VASP, with Bader's charges by critic2 (144 atoms): 340 s on 32 vCPUs (Intel Xeon)."]}